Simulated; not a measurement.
{"series": "Pairs of an interstitial Cl with a defect on a site of Si in silicon, at the charge +2", "what_changes": "the partner", "about": "These values are gathered from the members' own records, and the series may have further members that aren't given here. A pair of members is compared in the methods that have both. The methods disagree on it if two put it in opposite orders, each by more than any stated margin, and it's otherwise too close to tell if one is within that margin. Signs are counted likewise. A percentage is null where the mean size is within the margin. Agreement between methods doesn't show that they're right.", "quantities": [{"quantity": "the relaxation volume with the Fermi level tied to the conduction band's edge, in Å³", "methods_and_checks": ["Plane-wave PAW DFT, from supercells' stresses, with each method on its own lattice. Against measurements, and as a share of their mean size, HSE06 missed the volumes of 12 dopants in Si, Ge, GaAs and diamond by 20% on average, the pressure shifts of 16 levels in Si, Ge, GaAs and InP by 19%, and the traceless dipoles of 6 defects in Si and diamond by 26%, with every clear sign right. Most of those levels' shifts are largely the band's own. No other host was checked, and so no oxide or nitride."], "members": [{"member": "As on a site of Si", "note": "In the search this pair lay above its separated parts at every Fermi level, so it isn't bound, and would last only while they can't move.", "HSE06": 17.4, "DD-r²SCAN": 18.0, "r²SCAN": 18.1}, {"member": "a vacancy of Si", "HSE06": 5.3, "DD-r²SCAN": 5.8, "r²SCAN": 5.7}], "agreement": {"margin": 0.7, "all methods": {"on_each_member's_sign": {"agree": 2, "disagree": 0}, "on_each_pair's_order": {"agree": 1, "disagree": 0}}, "DD-r²SCAN against HSE06": {"on_each_member's_sign": {"agree": 2, "disagree": 0}, "on_each_pair's_order": {"agree": 1, "disagree": 0}, "mean_difference": 0.55, "mean_absolute_difference_as_percent_of_the_mean_size": 4.8, "mean_absolute_difference_in_changes_between_members_as_percent_of_their_mean_size": 0.8}, "r²SCAN against HSE06": {"on_each_member's_sign": {"agree": 2, "disagree": 0}, "on_each_pair's_order": {"agree": 1, "disagree": 0}, "mean_difference": 0.55, "mean_absolute_difference_as_percent_of_the_mean_size": 4.8, "mean_absolute_difference_in_changes_between_members_as_percent_of_their_mean_size": 2.5}}}]}